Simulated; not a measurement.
{"property": "segregation of a dopant, solute or vacancy to a planar fault", "host": "Ge", "host_structure": "diamond-cubic", "fault": "coherent twin boundary on (1 1 1)", "guest": "interstitial Pt, neutral", "series": ["Interstitials at the coherent twin boundary on (1 1 1) in diamond-cubic Ge"], "definition": "A segregation energy is that of the cell with the guest at a site, less that with it at the reference, 6.6 Å from the fault's middle. A negative one means that the fault binds the guest. The record is for this charge alone, which needn't be the stable one.", "method": "r²SCAN in VASP 6.6.1, with plane waves and PAW, in a fixed periodic cell of 240 sites, in which the faults lie 16 Å apart and the guest 13.9 Å from its images. The learned potential PET-MAD, which knows no charge, relaxed 17 starts, in the empty spheres and bonds near the fault and far from it. r²SCAN relaxed every atom from 10 starts, among them the potential's lowest forms, shaken and without symmetry. It took the PAW files Ge and Pt, and our own optimiser moved the atoms. Any Bader charges are critic2's, on VASP's grid, and any moments are within the PAW spheres. The plane waves had a cutoff of 350 eV, with Gaussian smearing of 0.01 eV, and energies are taken to zero width. The k-mesh was 2×2×1, shifted off Γ. Each final structure was run with and without spin, unless it had closed shells and a gap of over 0.4 eV, and the lower state kept. HSE06 and PBEsol repeated the main sites as single points on r²SCAN's structures, at 350 and 350 eV. The structures were scaled by 1.004 for PBEsol, which brings the pure host to that functional's own volume. HSE06 began from r²SCAN's spin, at the one k-point (¼, ¼, ¼) and with a coarser grid for the orbitals, and its energies add r²SCAN's change from those to its own mesh and grid. There is no spin–orbit coupling, and no vibration or temperature. Neighbours are listed out to 3.00 Å, or to 1.22 times the nearest one's distance if that is more. The clean fault's and the perfect crystal's values are from smaller cells, with their own meshes and cutoffs.", "known_errors": "No segregation energy has been checked against a measurement. Wider or longer cells moved ten guests' energies by 0.003 eV (3%) on average, and at most by 0.019. A search with about three times the starts, and harder shakes, changed one of 32 cases drawn at random by over 0.01 eV: an interstitial H, by 0.08. None of those guests had a lone pair. Any checks and tests that are quoted were made in another program, our DFT code, on like cells. On 33 cases in semiconductors, the two programs' segregation energies differed on average by 0.005 eV (2%) in r²SCAN and 0.004 (2%) in HSE06, and at most by 0.04 of 1.5 eV.", "segregation_energy_on_the_lowest_site_found_in_the_fault's_own_layers_eV": {"r2SCAN": -0.165, "HSE06": -0.143, "PBEsol": -0.141}, "agreement": "The methods agree on the sign. They span 0.024, or 16% of their mean size.", "sites": [{"height_ang": 0.0, "segregation_energy_eV": {"r2SCAN": -0.12}, "r2SCAN": {"neighbours_ang": "2 Ge at 2.450, 4 Ge at 2.500", "bader_charge_e": -0.7, "gap_on_a_mesh_that_misses_the_band_edges_eV": 0.72}}, {"height_ang": 0.0, "segregation_energy_eV": {"r2SCAN": 0.551}, "r2SCAN": {"neighbours_ang": "2 Ge at 2.613, 2 Ge at 2.623, 2 Ge at 2.633, 1 Ge at 3.180, 1 Ge at 3.185", "bader_charge_e": -0.5, "gap_on_a_mesh_that_misses_the_band_edges_eV": 0.56}}, {"height_ang": 1.58, "segregation_energy_eV": {"r2SCAN": -0.165, "HSE06": -0.143, "PBEsol": -0.141}, "r2SCAN": {"neighbours_ang": "1 Ge at 2.487, 3 Ge at 2.497, 2 Ge at 2.502", "bader_charge_e": -0.7, "gap_on_a_mesh_that_misses_the_band_edges_eV": 0.72}}, {"height_ang": 4.89, "segregation_energy_eV": {"r2SCAN": 0.01}, "r2SCAN": {"neighbours_ang": "1 Ge at 2.486, 4 Ge at 2.498, 1 Ge at 2.502", "bader_charge_e": -0.7, "gap_on_a_mesh_that_misses_the_band_edges_eV": 0.75}}, {"height_ang": -6.56, "role": "the reference", "stands_at_eV": 0.0, "r2SCAN": {"neighbours_ang": "3 Ge at 2.495, 1 Ge at 2.499, 2 Ge at 2.504", "bader_charge_e": -0.7, "gap_on_a_mesh_that_misses_the_band_edges_eV": 0.84}}, {"height_ang": -6.56, "segregation_energy_eV": {"r2SCAN": 0.007}, "r2SCAN": {"neighbours_ang": "6 Ge at 2.498", "bader_charge_e": -0.7, "gap_on_a_mesh_that_misses_the_band_edges_eV": 0.78}}, {"height_ang": -8.2, "segregation_energy_eV": {"r2SCAN": 0.012}, "r2SCAN": {"neighbours_ang": "2 Ge at 2.492, 3 Ge at 2.498, 1 Ge at 2.503", "bader_charge_e": -0.7, "gap_on_a_mesh_that_misses_the_band_edges_eV": 0.77}}], "relaxation_volume_at_the_reference_from_the_cell's_pressure_r2SCAN_ang3": 17.5, "clean_fault_r2SCAN": {"energy_mJ_per_m2": 33.8, "expansion_along_the_normal_ang": 0.009, "volume_for_each_site_ang3": 22.92}, "perfect_crystal_r2SCAN": {"space_group": "Fd-3m (227)", "unstrained_cell_to_which_the_indices_refer": {"a_ang": 5.68, "b_ang": 5.68, "c_ang": 5.68, "alpha": 90.0, "beta": 90.0, "gamma": 90.0}, "bulk_modulus_at_fixed_shape_and_sites_GPa": 73, "unstrained_gap_on_its_own_denser_mesh_eV": 0.37}, "structures_r2SCAN": {"about": "The atoms are those nearest the guest, in Å from it, with z along the fault's normal.", "cell_ang": [[12.049, -6.957, 0.0], [0.0, 13.913, 0.0], [0.0, 0.0, 32.812]], "at_a_height_of_1.58_ang": ["Pt 0.000 0.000 0.000", "Ge 2.128 1.226 -0.394", "Ge -2.134 1.235 -0.389", "Ge 0.005 -2.467 -0.389", "Ge -2.119 -1.223 0.508", "Ge -0.010 2.449 0.506", "Ge 2.117 -1.235 0.505", "Ge -2.040 1.175 -2.845", "Ge 2.038 1.175 -2.849", "Ge -0.001 -2.356 -2.845", "Ge -0.002 -0.002 3.712", "Ge 2.031 -1.177 2.951", "Ge -0.002 2.345 2.951", "Ge -2.033 -1.175 2.953", "Ge -0.003 2.305 -3.645", "Ge 1.996 -1.156 -3.645", "Ge -2.001 -1.156 -3.644"], "at_the_reference": ["Pt 0.000 0.000 0.000", "Ge -1.055 1.843 1.306", "Ge -1.053 1.844 -1.309", "Ge -1.061 -0.622 -2.173", "Ge 1.085 0.613 2.165", "Ge 1.077 -1.846 -1.305", "Ge 1.076 -1.850 1.299", "Ge -2.950 -1.713 1.211", "Ge 2.973 1.707 -1.216", "Ge -3.020 0.601 2.070", "Ge -3.026 -1.757 -1.257", "Ge -0.981 -2.930 2.068", "Ge 1.004 2.924 -2.075", "Ge 3.042 -0.606 -2.073", "Ge 3.048 1.750 1.251"]}, "run_times": ["r²SCAN relaxation of the perfect crystal, in VASP (2 atoms): 169 s on 16 vCPUs (AMD EPYC).", "r²SCAN relaxation of a fault, with single points of it and of the perfect crystal, in VASP (20 atoms): 282 s on 32 vCPUs (AMD EPYC).", "a search of a guest's sites and forms on the learned potential PET-MAD (240 atoms): 172 s on 16 vCPUs (Intel Xeon).", "r²SCAN runs of the wide cell without a guest, in VASP, 2 runs (240 atoms): 895 to 3,998 s each on 32 vCPUs (AMD EPYC).", "r²SCAN relaxation and single point of a guest at one site, in VASP, 10 runs (241 atoms): 2,267 to 6,247 s each on 32 vCPUs (AMD EPYC).", "HSE06 single points on r²SCAN's structures, in VASP, 2 runs (241 atoms): 4,474 to 5,253 s each on 32 vCPUs (AMD EPYC).", "PBEsol search for the perfect crystal's volume, in VASP (2 atoms): 15 s on 16 vCPUs (AMD EPYC).", "PBEsol single points on r²SCAN's structures, in VASP, 2 runs (241 atoms): 468 to 541 s each on 32 vCPUs (AMD EPYC)."]}